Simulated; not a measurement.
{"material": "amorphous Si₅₆Mg₃₅Ti₉ oxide", "family": "silicate, aluminate and oxynitride glasses", "design": {"Al": 0, "Mg": 35, "Sr": 0, "La": 0, "Y": 0, "Sc": 0, "Ta": 0, "Ti": 9, "nitrogen": 0}, "nominal_atomic_percent": {"Si": 21.13, "Mg": 13.21, "Ti": 3.4, "O": 62.26}, "method": "One small cell of this glass, which a learned potential quenched from the melt. r²SCAN in the DFT code relaxed the atoms without spin, in a cell whose volume the potential had set, and HSE06 was run on the result. A gap lies between a cell's highest filled and lowest empty levels at Γ, so tail and defect states count. The formation energy is from the elements' crystals and O₂ and N₂ molecules, with no correction. The quench is many orders of magnitude faster than any real melt's, and the glass has no hydrogen or pores, so a deposited film may be denser or lighter. This composition may crystallise or unmix when it is really melted.", "check_against_measurements": "None of these values has been checked against measurements.", "atoms_in_the_cell": {"Mg": 11, "O": 49, "Si": 17, "Ti": 2}, "shows_crystalline_order": false, "formation_energy_ev_per_atom": -2.917, "r2scan_gap_ev": 3.234, "hse06_gap_ev": 4.603, "relaxation": {"converged": true, "steps": 6, "energy_change_ev": -0.119, "largest_force_left_ev_per_angstrom": 0.043}, "structure_from_the_learned_potential": {"cubic_cell_side_angstrom": 10.197, "positions_angstrom": {"Mg": [[8.098, 9.375, 6.884], [6.339, 7.886, 2.268], [2.728, 3.395, 3.589], [3.344, 0.107, 2.428], [0.24, 0.288, 4.358], [1.508, 5.593, 1.064], [2.04, 9.261, 6.869], [3.624, 4.944, 8.712], [1.303, 6.943, 8.534], [9.812, 3.867, 3.288], [8.303, 0.381, 1.379]], "O": [[5.39, 5.317, 0.324], [4.632, 8.684, 3.211], [7.011, 5.129, 5.881], [0.065, 4.285, 1.381], [0.383, 3.131, 6.668], [2.506, 8.606, 8.615], [0.086, 6.849, 10.042], [1.721, 4.99, 8.17], [5.434, 7.146, 6.327], [8.025, 4.557, 3.539], [4.992, 1.414, 6.414], [1.353, 4.808, 3.836], [7.527, 9.392, 2.881], [3.11, 1.748, 8.176], [2.876, 1.092, 0.741], [2.774, 6.954, 4.631], [5.152, 1.016, 9.649], [2.969, 6.485, 9.931], [4.497, 3.93, 7.362], [8.119, 7.4, 6.416], [0.724, 2.273, 4.162], [3.321, 4.554, 1.997], [5.639, 3.077, 1.765], [2.801, 2.733, 5.706], [8.841, 2.133, 0.989], [6.792, 6.123, 8.414], [4.807, 8.564, 10.036], [7.857, 4.446, 0.055], [4.027, 1.788, 3.364], [5.514, 3.829, 4.221], [6.034, 9.592, 7.833], [8.932, 8.89, 8.565], [8.659, 0.12, 5.114], [0.613, 7.839, 6.913], [9.624, 5.481, 7.176], [1.129, 7.062, 2.495], [1.183, 0.606, 6.075], [9.873, 3.513, 9.064], [6.317, 9.604, 5.352], [6.72, 1.499, 3.69], [7.399, 7.01, 0.645], [3.907, 3.359, 9.988], [7.156, 9.623, 0.145], [9.887, 9.108, 1.253], [10.157, 6.755, 4.758], [2.482, 8.681, 1.077], [3.868, 9.188, 6.014], [1.461, 9.646, 3.151], [5.979, 6.442, 3.745]], "Si": [[9.207, 3.556, 0.372], [3.236, 8.103, 9.941], [6.778, 6.41, 6.803], [6.903, 5.693, 9.997], [5.817, 9.755, 9.493], [1.248, 2.177, 5.724], [9.701, 6.858, 6.306], [3.918, 2.539, 6.935], [0.332, 4.259, 7.814], [1.097, 8.641, 1.955], [5.172, 10.014, 6.455], [5.486, 2.486, 3.291], [3.67, 1.725, 9.744], [7.308, 0.066, 4.208], [1.375, 6.391, 4.013], [4.572, 4.113, 1.102], [6.692, 5.011, 4.27]], "Ti": [[4.518, 7.644, 4.689], [8.935, 8.062, 10.085]]}}, "structure_relaxed_by_dft": {"cubic_cell_side_angstrom": 10.197, "positions_angstrom": {"Mg": [[8.058, 9.343, 6.899], [6.386, 7.828, 2.328], [2.804, 3.45, 3.637], [3.293, 0.151, 2.414], [0.229, 0.313, 4.351], [1.582, 5.559, 1.094], [2.025, 9.278, 6.871], [3.626, 4.94, 8.691], [1.322, 6.931, 8.51], [9.808, 3.882, 3.284], [8.301, 0.398, 1.328]], "O": [[5.42, 5.306, 0.352], [4.64, 8.634, 3.224], [6.999, 5.084, 5.9], [0.094, 4.318, 1.394], [0.372, 3.116, 6.681], [2.508, 8.599, 8.599], [0.094, 6.845, 10.013], [1.735, 4.99, 8.153], [5.429, 7.126, 6.346], [8.002, 4.556, 3.532], [4.964, 1.416, 6.432], [1.373, 4.815, 3.834], [7.527, 9.399, 2.874], [3.069, 1.807, 8.173], [2.884, 1.114, 0.734], [2.752, 6.956, 4.642], [5.122, 1.038, 9.579], [2.976, 6.49, 9.93], [4.506, 3.953, 7.327], [8.112, 7.374, 6.412], [0.684, 2.284, 4.177], [3.362, 4.557, 2.008], [5.645, 3.042, 1.761], [2.788, 2.757, 5.7], [8.885, 2.163, 1.068], [6.811, 6.1, 8.425], [4.79, 8.598, 10.017], [7.894, 4.454, 0.084], [4.029, 1.777, 3.372], [5.477, 3.822, 4.204], [6.045, 9.596, 7.808], [8.92, 8.834, 8.573], [8.647, 0.102, 5.118], [0.61, 7.836, 6.896], [9.636, 5.473, 7.179], [1.128, 7.068, 2.489], [1.186, 0.613, 6.051], [9.918, 3.511, 9.1], [6.294, 9.604, 5.326], [6.731, 1.506, 3.697], [7.4, 7.011, 0.654], [3.909, 3.378, 9.979], [7.144, 9.674, 0.114], [9.88, 9.109, 1.248], [10.133, 6.737, 4.749], [2.467, 8.692, 1.06], [3.855, 9.188, 6.006], [1.446, 9.659, 3.138], [5.952, 6.418, 3.784]], "Si": [[9.246, 3.566, 0.399], [3.235, 8.107, 9.929], [6.769, 6.375, 6.815], [6.926, 5.682, 10.016], [5.807, 9.783, 9.471], [1.241, 2.19, 5.72], [9.697, 6.841, 6.31], [3.903, 2.565, 6.934], [0.343, 4.251, 7.823], [1.092, 8.645, 1.943], [5.165, 10.019, 6.437], [5.486, 2.472, 3.291], [3.651, 1.75, 9.725], [7.303, 0.067, 4.206], [1.355, 6.395, 4.006], [4.599, 4.09, 1.098], [6.681, 4.981, 4.291]], "Ti": [[4.49, 7.631, 4.694], [8.96, 8.03, 10.093]]}}, "run_times": ["a learned potential's quench at 7 K/ps in LAMMPS, 4 melts to a run, 4 runs (400 to 403 atoms): 3,190 to 3,964 s each on 4 vCPUs (AMD EPYC).", "a learned potential's quench of 6 small cells in LAMMPS (82 atoms): 230 s on 4 vCPUs (AMD EPYC).", "r²SCAN relaxation, 6 runs (79 to 82 atoms): 28 to 45 s each on 16 vCPUs (AMD EPYC, Intel Xeon).", "r²SCAN single point, 6 runs (79 to 82 atoms): 5 to 14 s each on 16 vCPUs (AMD EPYC, Intel Xeon).", "HSE06 single point, 6 runs (79 to 82 atoms): 14 to 30 s each on 16 vCPUs (AMD EPYC, Intel Xeon)."]}